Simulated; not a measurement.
{"series": "Guests on sites of O at the prismatic stacking fault on (1 1 -2 0), with a shift of 1/2[1 -1 0 1] in wurtzite ZnO", "what_changes": "the guest", "about": "These values are gathered from the members' own records, and the series may have further members that aren't given here. A pair of members is compared in the methods that have both. The methods disagree on it if two put it in opposite orders, each by more than any stated margin, and it's otherwise too close to tell if one is within that margin. Signs are counted likewise. A percentage is null where the mean size is within the margin. Agreement between methods doesn't show that they're right.", "quantities": [{"quantity": "the segregation energy on the site nearest the fault's middle, in eV", "methods_and_checks": ["Each energy is against a site far from the fault, and is negative where the fault binds the guest. r²SCAN relaxed a member in the DFT code, with plane waves and PAW, and any other functional is a single point on that structure, scaled to its own volume but for HSE06 and TASK. No segregation energy has been checked against a measurement."], "members": [{"member": "a vacancy of O, neutral", "r2SCAN": -0.043, "HSE06": -0.067, "PBEsol": -0.034}, {"member": "N on a site of O, at a charge of −1", "r2SCAN": 0.166, "HSE06": 0.175, "PBEsol": 0.176}, {"member": "F on a site of O, at a charge of +1", "r2SCAN": -0.321, "HSE06": -0.32, "PBEsol": -0.311}, {"member": "P on a site of O, at a charge of −1", "r2SCAN": -0.255, "HSE06": -0.284, "PBEsol": -0.234}, {"member": "S on a site of O, neutral", "r2SCAN": -0.127, "HSE06": -0.127, "PBEsol": -0.095}, {"member": "As on a site of O, at a charge of −1", "r2SCAN": -0.459, "HSE06": -0.492, "PBEsol": -0.437}, {"member": "Se on a site of O, neutral", "r2SCAN": -0.3, "HSE06": -0.3, "PBEsol": -0.265}, {"member": "Br on a site of O, at a charge of +1", "r2SCAN": -0.453, "HSE06": -0.441, "PBEsol": -0.397}, {"member": "Sb on a site of O, at a charge of −1", "r2SCAN": -0.838, "HSE06": -0.879, "PBEsol": -0.788}, {"member": "Te on a site of O, neutral", "r2SCAN": -0.632, "HSE06": -0.642, "PBEsol": -0.584}, {"member": "I on a site of O, at a charge of +1", "r2SCAN": -0.652, "HSE06": -0.645, "PBEsol": -0.583}], "agreement": {"margin": 0.01, "all methods": {"on_each_member's_sign": {"agree": 11, "disagree": 0}, "on_each_pair's_order": {"agree": 53, "disagree": 0, "too_close_to_tell": 2}}, "HSE06 against r2SCAN": {"on_each_member's_sign": {"agree": 11, "disagree": 0}, "on_each_pair's_order": {"agree": 53, "disagree": 0, "too_close_to_tell": 2}, "mean_difference": -0.00982, "mean_absolute_difference_as_percent_of_the_mean_size": 3.9, "mean_absolute_difference_in_changes_between_members_as_percent_of_their_mean_size": 6.3}, "PBEsol against r2SCAN": {"on_each_member's_sign": {"agree": 11, "disagree": 0}, "on_each_pair's_order": {"agree": 53, "disagree": 0, "too_close_to_tell": 2}, "mean_difference": 0.0329, "mean_absolute_difference_as_percent_of_the_mean_size": 8.5, "mean_absolute_difference_in_changes_between_members_as_percent_of_their_mean_size": 7.0}}}, {"quantity": "the segregation energy on the next site, 2.5 Å from the fault's middle, in eV", "methods_and_checks": ["Each energy is against a site far from the fault, and is negative where the fault binds the guest. r²SCAN relaxed a member in the DFT code, with plane waves and PAW, and any other functional is a single point on that structure, scaled to its own volume but for HSE06 and TASK. No segregation energy has been checked against a measurement."], "members": [{"member": "a vacancy of O, neutral", "r2SCAN": -0.101, "HSE06": -0.09, "PBEsol": -0.1}, {"member": "N on a site of O, at a charge of −1", "r2SCAN": -0.042, "HSE06": -0.039, "PBEsol": -0.035}, {"member": "F on a site of O, at a charge of +1", "r2SCAN": 0.109, "HSE06": 0.117, "PBEsol": 0.105}, {"member": "P on a site of O, at a charge of −1", "r2SCAN": -0.007, "HSE06": 0.016, "PBEsol": 0.018}, {"member": "S on a site of O, neutral", "r2SCAN": 0.053, "HSE06": 0.066, "PBEsol": 0.056}, {"member": "As on a site of O, at a charge of −1", "r2SCAN": 0.009, "HSE06": 0.034, "PBEsol": 0.04}, {"member": "Se on a site of O, neutral", "r2SCAN": 0.069, "HSE06": 0.085, "PBEsol": 0.078}, {"member": "Br on a site of O, at a charge of +1", "r2SCAN": 0.186, "HSE06": 0.199, "PBEsol": 0.179}, {"member": "Sb on a site of O, at a charge of −1", "r2SCAN": 0.001, "HSE06": 0.042, "PBEsol": 0.057}, {"member": "Te on a site of O, neutral", "r2SCAN": 0.058, "HSE06": 0.089, "PBEsol": 0.087}, {"member": "I on a site of O, at a charge of +1", "r2SCAN": 0.168, "HSE06": 0.194, "PBEsol": 0.175}], "agreement": {"margin": 0.01, "all methods": {"on_each_member's_sign": {"agree": 8, "disagree": 0, "too_close_to_tell": 3}, "on_each_pair's_order": {"agree": 49, "disagree": 0, "too_close_to_tell": 6}}, "HSE06 against r2SCAN": {"on_each_member's_sign": {"agree": 8, "disagree": 0, "too_close_to_tell": 3}, "on_each_pair's_order": {"agree": 50, "disagree": 0, "too_close_to_tell": 5}, "mean_difference": 0.0191, "mean_absolute_difference_as_percent_of_the_mean_size": 26.2, "mean_absolute_difference_in_changes_between_members_as_percent_of_their_mean_size": 12.9}, "PBEsol against r2SCAN": {"on_each_member's_sign": {"agree": 8, "disagree": 0, "too_close_to_tell": 3}, "on_each_pair's_order": {"agree": 49, "disagree": 0, "too_close_to_tell": 6}, "mean_difference": 0.0143, "mean_absolute_difference_as_percent_of_the_mean_size": 22.3, "mean_absolute_difference_in_changes_between_members_as_percent_of_their_mean_size": 20.8}}}]}